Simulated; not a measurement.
{"interface": "coincidence interface of Ru(0001) with TiN(001)", "series": ["Clean interfaces of Ru(0001) with liners and caps", "Clean interfaces of conductors with TiN(001)"], "method": "Plane-wave PAW r²SCAN in our DFT code, at 0 K, with a smooth cutoff centred on 510 eV. The cell is a superlattice of 184 atoms and 101 Å², with no vacuum. The wire, Ru, has its own lattice, and its partner is strained to fit. The atoms and the period were relaxed with 3×3 k-points in the plane and 0.25 eV of Gaussian smearing. The works are from single points with 4×4 k-points and 0.2 eV, extrapolated to no smearing, each with a search for lower electronic states, magnetic ones included. The superlattice's k-points are staggered along z on purpose, for which our DFT code can warn of an asymmetric mesh. A parted cell has 13 Å of vacuum and a dipole correction, and was shaken and relaxed, with the atoms at the superlattice's second interface held. No reconstruction of a bare face was searched for. r²SCAN+rVV10, PBEsol and RPBE are single points on those structures, scaled to their own volumes of Ru.", "search": "The learned potentials PET-MAD-XS and PET-MAD proposed forms of a slab, in two independent searches. They made 66 relaxations and 96 short anneals, over translations of one crystal and over the number of Ru atoms at the interface. DFT's low forms then had 20 anneals of 20 ps on another learned potential. The orientation and the partner's termination were chosen, and not searched. The interface was kept sharp, so mixing and reaction weren't tried. r²SCAN relaxed 17 of the forms. The lowest (on the finer mesh, where several were close), or a more symmetric one within 0.03 eV of it, was closed into the superlattice, whose second interface is as cut. That was relaxed again when shaken, and with the potential's likeliest vacancies and extra Ru atoms. Nothing there was over 0.05 eV lower.", "known_errors": "On the same structures of nine interfaces with small repeats and no magnetic metal, two of them with compound wires, VASP's r²SCAN (with rVV10 for one), on other k-points, gave works of separation within 0.05 J/m², and within 1.4%, of our DFT code's. In 12 interfaces with elemental wires that were drawn at random, and in five on SiO2, further anneals of twice the length, from another seed, found no form over 0.05 eV lower. No conductor's thickness was tested. A real liner is often amorphous, off its formula, oxidised or mixed with the wire, and a small cell has no widely spaced misfit dislocations.", "lab_check": "This sort missed its lab check, of works of adhesion. Differences between pairs were off by 1.35 J/m², or 143% of their measured size. Ours was the weakest of the one to three interfaces that we calculated for a pair. Those are at 0 K, and their bare faces can be far more reactive than real ones, while most measurements were made hot.", "doubts": ["Some of these results are doubtful; see the notes after them."], "works": {"about": "The work of adhesion parts the two materials, and leaves a perfect face of Ru. It's also the work of separation. The last work parts the wire itself, and leaves its 16 nearest atoms in the cell on the partner, in the nearest minimum.", "work_of_adhesion_J_m2": {"r²SCAN": 2.11, "r²SCAN+rVV10": 2.77, "PBEsol": 2.29, "RPBE": 1.43}, "work_of_parting_within_the_wire_J_m2": {"r²SCAN": 4.99, "r²SCAN+rVV10": 5.78, "PBEsol": 5.5, "RPBE": 4.26}, "weaker_cut_by_the_works_of_separation_and_of_parting": {"between the materials": ["r²SCAN", "r²SCAN+rVV10", "PBEsol", "RPBE"]}}, "r²SCAN": {"surface_cells_of_wire_and_partner": [16, 11], "angle_between_their_shortest_lattice_vectors_deg": 4.3, "wire_strain_percent": 0, "partner_principal_strains_percent": [3.1, -0.2], "wire_thickness_A": 12.9, "partner_thickness_A": 8.6, "wire_atoms_in_a_full_layer": 16, "wire_atoms_added_at_the_interface": 0, "wires_outer_layers": [{"atoms": 16, "spacing_from_the_partners_first_layer_A": 2.24}], "pairs_across_the_interface": {"Ru-N": {"shortest_A": 2.16, "within_2.6_A": {"pairs_per_nm2": 9.9, "mean_A": 2.26}}, "Ru-Ti": {"shortest_A": 2.44, "within_3.67_A": {"pairs_per_nm2": 48.4, "mean_A": 3.01}}}, "layers": {"the wire's first layer": {"Ru": {"atoms": 16, "bader_charge_e": -0.1, "range_of_heights_A": 0.43}}, "the partner's first layer": {"N": {"atoms": 11, "bader_charge_e": -1.68, "range_of_heights_A": 0.11}, "Ti": {"atoms": 11, "bader_charge_e": 1.78, "range_of_heights_A": 0.14}}, "the wire's middle": {"Ru": {"atoms": 32, "bader_charge_e": 0.0}}, "the partner's middle": {"N": {"atoms": 22, "bader_charge_e": -1.82}, "Ti": {"atoms": 22, "bader_charge_e": 1.83}}}, "work_functions_of_the_bare_faces_eV": {"wire": 5.01, "partner, as strained": 2.82}, "sum_of_the_sizes_of_the_atoms_moments_muB": {"joined": 0.0, "parted between the materials": 0.0, "parted within the wire": 4.9}, "with_more_or_fewer_of_the_wires_atoms": {"about": "These are on the relaxations' mesh, with atoms taken from or given to bulk Ru. The search's slabs have only about 8 Å of the wire, with a free face, and could slide and rebuild. The defects began in the wire's first two layers, and were relaxed with the period and the second interface held, so the two can differ.", "lowest_formation_energy_found_in_the_superlattice_eV": {"vacancy": 0.52, "extra atom": 3.9}, "lowest_slab_found_by_atoms_added_eV": {"-6": 1.28, "-5": 0.35, "-4": 0.56, "-3": 1.19, "-2": 0.71, "-1": 0.46, "0": 0.0, "+1": 3.61}}}, "structure": {"about": "The superlattice's repeat, relaxed in r²SCAN, in Å. The interface is at z = 10.73, with the wire below it, and x is the wire's [2-1-10].", "cell": [[2.704, -9.368, 0.0], [10.817, 0.0, 0.0], [-0.429, -0.502, 21.452]], "atoms": ["Ru 7.371 -1.139 0.955", "Ru 8.728 -8.193 0.985", "Ru 4.688 -1.195 0.999", "Ru 8.727 -3.479 1.011", "Ru 6.023 -3.536 1.012", "Ru 11.440 -8.193 1.024", "Ru 10.081 -5.840 1.038", "Ru 7.365 -5.868 1.039", "Ru 10.062 -1.164 1.059", "Ru 6.056 -8.202 1.066", "Ru 4.698 -5.838 1.121", "Ru 3.344 -3.493 1.148", "Ru 11.402 -3.506 1.149", "Ru 1.966 -1.153 1.185", "Ru 1.933 -5.854 1.199", "Ru 3.304 -8.185 1.204", "Ru 6.039 -1.945 3.161", "Ru 7.391 -8.982 3.164", "Ru 10.082 -8.976 3.169", "Ru 8.716 -1.945 3.171", "Ru 8.735 -6.635 3.180", "Ru 7.390 -4.286 3.180", "Ru 6.031 -6.640 3.184", "Ru 10.058 -4.299 3.191", "Ru 4.680 -4.287 3.198", "Ru 11.405 -6.652 3.211", "Ru 3.324 -1.940 3.217", "Ru 12.762 -8.985 3.233", "Ru 4.674 -8.964 3.253", "Ru 0.597 -1.943 3.255", "Ru 1.963 -4.278 3.258", "Ru 3.320 -6.622 3.263", "Ru 6.023 -3.513 5.287", "Ru 7.380 -5.857 5.292", "Ru 8.746 -8.192 5.295", "Ru 4.670 -1.171 5.297", "Ru 7.399 -1.150 5.318", "Ru 6.019 -8.195 5.332", "Ru 8.755 -3.483 5.340", "Ru 4.664 -5.847 5.351", "Ru 10.103 -5.836 5.360", "Ru 3.312 -3.495 5.365", "Ru 1.953 -5.849 5.370", "Ru 11.425 -3.499 5.370", "Ru 11.444 -8.190 5.379", "Ru 10.078 -1.159 5.381", "Ru 1.952 -1.153 5.385", "Ru 3.304 -8.190 5.388", "Ru 6.039 -1.950 7.347", "Ru 7.410 -4.281 7.352", "Ru 7.377 -8.982 7.364", "Ru 6.000 -6.641 7.400", "Ru 8.759 -6.629 7.401", "Ru 4.645 -4.296 7.428", "Ru 3.286 -1.933 7.482", "Ru 10.098 -8.970 7.493", "Ru 1.979 -4.266 7.509", "Ru 10.079 -4.294 7.513", "Ru 8.720 -1.941 7.527", "Ru 3.321 -6.598 7.536", "Ru 11.433 -6.655 7.540", "Ru 4.655 -8.939 7.550", "Ru 0.615 -1.941 7.565", "Ru 12.789 -8.995 7.595", "Ru 6.048 -3.510 9.335", "Ru 7.370 -5.835 9.340", "Ru 4.699 -1.153 9.396", "Ru 8.676 -8.185 9.432", "Ru 6.115 -8.151 9.552", "Ru 2.017 -5.775 9.580", "Ru 11.508 -3.514 9.583", "Ru 7.231 -1.180 9.617", "Ru 8.614 -3.554 9.708", "Ru 3.345 -8.047 9.719", "Ru 10.117 -1.304 9.722", "Ru 4.774 -5.784 9.724", "Ru 10.046 -5.926 9.750", "Ru 1.991 -1.058 9.752", "Ru 3.367 -3.439 9.762", "Ru 11.438 -8.328 9.762", "Ti 5.805 -3.339 11.757", "Ti 7.670 -5.999 11.763", "N 6.286 -1.246 11.795", "N 7.193 -8.084 11.798", "Ti 4.085 -0.775 11.804", "Ti 9.377 -8.569 11.817", "N 5.444 -5.556 11.819", "N 8.018 -3.789 11.819", "N 9.718 -6.320 11.849", "N 3.749 -3.024 11.853", "Ti 8.380 -1.724 11.853", "Ti 5.086 -7.637 11.854", "Ti 10.097 -4.209 11.859", "Ti 11.772 -6.752 11.866", "N 10.412 -2.058 11.868", "N 3.052 -7.296 11.869", "N 2.050 -0.493 11.872", "N 11.418 -8.855 11.877", "Ti 2.668 -9.357 11.880", "Ti 3.364 -5.143 11.882", "Ti 1.690 -2.600 11.895", "N 1.325 -4.678 11.907", "N 7.587 -5.948 13.888", "N 5.874 -3.399 13.895", "Ti 5.507 -5.501 13.906", "Ti 7.959 -3.846 13.909", "N 9.310 -8.502 13.913", "N 4.155 -0.846 13.916", "Ti 6.238 -1.281 13.922", "Ti 7.220 -8.063 13.923", "Ti 9.690 -6.373 13.939", "N 8.331 -1.689 13.940", "N 5.134 -7.659 13.944", "Ti 3.784 -2.982 13.947", "N 10.055 -4.240 13.957", "Ti 11.403 -8.902 13.957", "Ti 2.061 -0.456 13.968", "N 1.692 -2.552 13.970", "N 11.777 -6.799 13.970", "N 3.413 -5.110 13.970", "N 2.678 -9.358 13.970", "Ti 10.419 -2.084 13.983", "Ti 3.042 -7.262 13.984", "Ti 1.323 -4.671 13.994", "Ti 7.594 -5.954 16.009", "Ti 5.874 -3.363 16.017", "Ti 9.315 -8.543 16.020", "N 5.503 -5.517 16.031", "N 7.224 -8.074 16.031", "N 7.957 -3.827 16.032", "N 6.239 -1.268 16.032", "Ti 4.152 -0.803 16.034", "Ti 8.331 -1.725 16.045", "N 9.679 -6.386 16.046", "Ti 5.133 -7.644 16.054", "N 3.783 -2.967 16.057", "N 11.403 -8.937 16.062", "Ti 10.045 -4.252 16.064", "Ti 1.697 -2.562 16.078", "Ti 2.678 -9.344 16.080", "N 2.058 -0.412 16.085", "N 10.424 -2.124 16.090", "Ti 3.410 -5.125 16.093", "Ti 11.775 -6.779 16.095", "N 3.042 -7.227 16.107", "N 1.329 -4.678 16.114", "N 7.590 -5.948 18.097", "Ti 7.227 -8.027 18.107", "Ti 5.552 -5.483 18.119", "Ti 6.248 -1.270 18.121", "N 8.315 -1.772 18.126", "N 4.162 -0.766 18.129", "N 5.864 -3.331 18.132", "Ti 7.961 -3.874 18.135", "N 9.321 -8.569 18.135", "Ti 9.637 -6.418 18.144", "Ti 3.831 -2.989 18.146", "N 5.168 -7.602 18.148", "Ti 11.354 -8.903 18.149", "N 10.016 -4.307 18.154", "N 3.472 -5.071 18.181", "N 11.715 -6.838 18.185", "Ti 10.357 -2.056 18.187", "Ti 2.127 -0.481 18.195", "N 1.725 -2.541 18.204", "N 2.631 -9.379 18.208", "Ti 1.248 -4.623 18.240", "Ti 3.113 -7.282 18.245", "Ru 5.546 -7.197 20.239", "Ru 8.294 -2.307 20.241", "Ru 6.924 -9.577 20.249", "Ru 9.686 -4.708 20.254", "Ru 4.139 -4.852 20.277", "Ru 5.571 -2.589 20.281", "Ru 9.616 -9.332 20.282", "Ru 11.116 -7.081 20.295", "Ru 12.498 -9.455 20.388", "Ru 8.224 -7.123 20.419", "Ru 6.900 -4.862 20.420", "Ru 2.797 -2.485 20.445", "Ru 0.236 -2.451 20.571", "Ru 4.213 -9.484 20.604", "Ru 1.543 -4.803 20.661", "Ru 2.865 -7.128 20.667"]}, "notes_on_the_results": {"doubts": ["For the cell that is parted in the wire our DFT code warned of lost_moment (in PBEsol and RPBE)."]}, "run_times": ["search for the interface's forms with the learned potentials PET-MAD-XS and PET-MAD, 2 runs (152 atoms): 558 to 1,201 s each on 16 vCPUs (AMD EPYC, Intel Xeon).", "r²SCAN relaxation of a bulk crystal, in our DFT code, 2 runs (2 to 8 atoms): 11 to 13 s each on 8 vCPUs (AMD EPYC).", "r²SCAN relaxation, in our DFT code, 10 runs (146 to 153 atoms): 250 to 912 s each on 16 vCPUs (AMD EPYC).", "anneals by molecular dynamics, and relaxations with a learned potential, and not DFT, 5 runs (147 to 152 atoms): 362 to 400 s each on one shared H100.", "r²SCAN relaxation, in our DFT code, 18 runs (147 to 185 atoms): 13 to 51 s each on one H200.", "search for the second interface's translation with the learned potential PET-MAD (184 atoms): 170 s on 8 vCPUs (AMD EPYC).", "search for vacancies and extra atoms with the learned potential PET-MAD (184 atoms): 181 s on 16 vCPUs (AMD EPYC).", "r²SCAN single point, in our DFT code, 4 runs (184 atoms): 58 to 205 s each on one H200.", "r²SCAN+rVV10 relaxation of a bulk crystal, in our DFT code (2 atoms): 11 s on 8 vCPUs (AMD EPYC).", "r²SCAN+rVV10 single point, in our DFT code, 3 runs (184 atoms): 65 to 152 s each on one H200.", "PBEsol relaxation of a bulk crystal, in our DFT code (2 atoms): 10 s on 8 vCPUs (AMD EPYC).", "PBEsol single point, in our DFT code, 3 runs (184 atoms): 38 to 60 s each on one H200.", "RPBE relaxation of a bulk crystal, in our DFT code (2 atoms): 13 s on 8 vCPUs (AMD EPYC).", "RPBE single point, in our DFT code, 3 runs (184 atoms): 38 to 115 s each on one H200."]}